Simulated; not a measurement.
{"what": "Reduction of Mo(VI) with 1 × chloride, at a net charge of −2, to Mo(V), with a proton for each electron", "ligand": {"name": "chloride", "as_a_neutral_molecule": "HCl", "SMILES_without_its_movable_protons,_and_with_its_donors_numbered": "[Cl-:1]"}, "about": "An equilibrium in water at 25 °C and infinite dilution, of the sort that decides what wet etches, cleans and polishes dissolve and keep in solution. A complex here has one central atom, and is given in its lowest form found, with whatever number of bound waters that has. Ions and ligands are crossed to fill series, so many of these species would really precipitate, polymerise or react further, or form too slowly to be seen, and none of that is considered.", "series": ["Reduction of M(VI) with 1 × chloride, at a net charge of −2, to M(V), with a proton for each electron", "Reduction of Mo(VI) with 1 × L, at a net charge of −2, to Mo(V), with a proton for each electron", "Reduction of Mo(VI) with n × chloride, at a net charge of −2, to Mo(V), with a proton for each electron", "Reduction of Mo(VI) with 1 × chloride, at a net charge of q, to Mo(V), with a proton for each electron"], "method": "The learned potential OrbMol-v2, with a cheap continuum and corrections from DFT, searched the number of bound waters, the donors, the protons' places, the shape and the conformation. The lowest forms were then relaxed in B3LYP-D4 by PySCF, in C-PCM water with SMD's radii, with def2-SVP on H to F, def2-TZVP on heavier atoms (less the main groups' f functions), and diffuse functions on N, chalcogens and halogens.", "no_result": "No stable form of Mo(VI) with 1 × chloride, at a net charge of −2, was found. As DFT relaxed it: in 13 attempts, a ligand came off the centre. That doesn't show that there is none.", "run_times": ["a search by a learned potential (OrbMol-v2, with a cheap continuum), with single points by B3LYP-D4 in C-PCM water in PySCF, 2 runs (3 to 13 atoms): 18 to 62 s each on 8 vCPUs (AMD EPYC, Intel Xeon).", "relaxation of the likeliest forms by B3LYP-D4 in C-PCM water, in PySCF, 5 runs (10 to 11 atoms): 75 to 435 s each on 8 vCPUs (Intel Xeon).", "a search by a learned potential (OrbMol-v2, with a cheap continuum), with single points and forces by B3LYP-D4 in C-PCM water in PySCF, 2 runs (13 to 14 atoms): 152 to 388 s each on 8 vCPUs (AMD EPYC).", "a search by a learned potential (OrbMol-v2, with a cheap continuum and a closed-shell stand-in for the centre), with single points and forces by B3LYP-D4 in C-PCM water in PySCF, 2 runs (13 to 14 atoms): 149 to 200 s each on 8 vCPUs (AMD EPYC).", "relaxation of the likeliest forms by B3LYP-D4 in C-PCM water, in PySCF (3 atoms): 17 s on 4 vCPUs (AMD EPYC).", "vibrations by B3LYP-D4 in C-PCM water, in PySCF, 3 runs (2 to 8 atoms): 5 to 143 s each on 4 vCPUs (AMD EPYC).", "def2-TZVPD single points in PySCF, in four functionals in SMD water, and in ωB97M-V also in C-PCM and a vacuum, 5 runs (2 to 8 atoms): 5 to 421 s each on 4 vCPUs (AMD EPYC).", "a search for forms with more bound waters by a learned potential (OrbMol-v2, with a cheap continuum), with single points by B3LYP-D4 in C-PCM water in PySCF (11 atoms): 44 s on 8 vCPUs (AMD EPYC).", "a search of outer waters by a learned potential (OrbMol-v2, with a cheap continuum) (44 atoms): 615 s on 32 vCPUs (AMD EPYC).", "relaxation with outer waters by B3LYP-D4 in C-PCM water, in PySCF, 2 runs (44 atoms): 924 to 1,146 s each on 16 vCPUs (AMD EPYC, Intel Xeon).", "a search of outer waters by a learned potential (OrbMol-v2, with a cheap continuum), with a closed-shell stand-in for the centre (44 atoms): 624 s on 32 vCPUs (Intel Xeon).", "vibrations with outer waters by B3LYP-D4 in C-PCM water, in PySCF, 2 runs (44 atoms): 1,470 to 1,926 s each on 32 vCPUs (AMD EPYC, Intel Xeon).", "def2-TZVPD single points in PySCF, in three functionals in SMD water (44 atoms): 1,735 s on 16 vCPUs (AMD EPYC).", "relaxation by B3LYP-D4 in C-PCM water, in PySCF (2 atoms): 17 s on 4 vCPUs (AMD EPYC)."]}